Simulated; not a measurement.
{"formula": "ZnAs2", "space_group": "P4_32_12", "property": "elastic stiffness", "method": {"name": "r²SCAN, from the stresses under strains of about 1% with the atoms relaxed, at 0 K", "program": "dft", "known_error": "In our tests of r²SCAN on semiconductors and insulators without moments, the bulk modulus was typically 6% from the measured one (167 crystals), and the shear modulus 4%, mostly too high (57)."}, "notes": ["The constants are the independent ones, in Voigt's notation, with x along a and y in the plane of a and b.", "The first three moduli are a polycrystal's, as Hill's means of Reuss's and Voigt's bounds, and they give the sound speeds and the Debye temperature. The hydrostatic bulk modulus is a single crystal's, in the limit of zero pressure. The minimum conductivity is Cahill's estimate of what vibrations alone would carry in the same solid fully disordered, at high temperature, and isn't the crystal's.", "An elastically stable crystal can still have unstable vibrations.", "The remaining notes are on the crystal's structure and ground state.", "The gap in r²SCAN is typically 20 to 30% too narrow, by our tests."], "structure": {"cell": {"a": 5.378, "c": 19.338}, "sites": [["Zn", "8b", 0.14, 0.3498, 0.1983], ["As", "8b", 0.004, 0.9796, 0.8736], ["As", "8b", 0.1728, 0.6886, 0.4455]], "relaxed_in": "r²SCAN", "starting_structure": "a guess, made by putting other elements into another crystal's structure, and relaxing or resizing it with learned potentials"}, "values": {"bulk_modulus_GPa": 61.4, "shear_modulus_GPa": 35.7, "young_modulus_GPa": 89.8, "poisson_ratio": 0.26, "elastically_stable": true, "elastic_constants_GPa": {"C11": 99.2, "C12": 46.9, "C13": 39.5, "C33": 103, "C44": 36.4, "C66": 51.7}, "density_g_per_cm3": 5.11, "hydrostatic_bulk_modulus_GPa": 61.4, "bulk_modulus_bounds_GPa": [61.4, 61.4], "shear_modulus_bounds_GPa": [34.9, 36.6], "universal_anisotropy_index": 0.25, "bulk_over_shear_modulus": 1.72, "young_moduli_along_x_y_z_GPa": [72.0, 72.0, 81.3], "linear_compressibilities_along_x_y_z_per_TPa": [5.32, 5.32, 5.65], "longitudinal_sound_speed_km_per_s": 4.62, "transverse_sound_speed_km_per_s": 2.64, "mean_sound_speed_km_per_s": 2.94, "debye_temperature_K": 306, "minimum_lattice_thermal_conductivity_W_per_m_K": 0.68}, "measured": ["Measured on ZnAs2 (monoclinic, P21/c): Debye temperature 234 K.", "Measured on ZnAs2 (P21/c): bulk modulus 56 GPa.", "Measured on ZnAs2 (monoclinic, P21/c): density 4.94 g/cm³.", "Measured on ZnAs2 (P21/c): density 5.08 g/cm³.", "Measured on ZnAs2 (orthorhombic): density 5.08 g/cm³."], "ground_state": {"method": "r²SCAN", "program": "dft", "energy_above_hull_meV_per_atom": 0, "magnetic_order": "none"}, "run_times": {"this_property": ["r²SCAN relaxation in a fixed cell for the elastic constants, 5 runs (24 atoms, 32 k-points): from 20 s (4 steps) to 44 s (5 steps) on 16 vCPUs (Intel Xeon), summing to 3.1 min."]}}